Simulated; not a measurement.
{"formula": "Li2LaAtO6", "space_group": "R-3", "property": "orbital make-up of the electronic states", "method": {"name": "r²SCAN, with Löwdin's projections of the states", "program": "our DFT code", "known_error": "In our tests on 61 crystals, our DFT code and VASP agreed within 0.05 eV on a centre and 1 point on a share nine times in ten, but another choice of orbitals often changes a share by 10 to 60% of itself, and typically moves a centre by 0.1 eV, or by 0.3 for an early metal's d and 0.7 for a metal's p."}, "notes": ["Our DFT code projects the states on free atoms' orbitals, made orthogonal by Löwdin's method, and our own script averages over energy, so counts and shares are approximate.", "A shell's centre is the mean energy of the middle 80% of its filled states, over all its element's atoms, and its marks are the means around their 10% and 90% points. Its count includes its share of the bonds, so a formally empty shell has one too.", "What a shell has below the lowest energy that is counted, as in the 2s bands of N, O and F, is left out, so its count can be short.", "Energies are from the valence-band top, and states are counted down to −12 eV. A shell may have gaps between its marks, so its centre is a mean and needn't be a level. Weight in a distant band can pull a mark far out, and the centre too.", "The shares of the highest filled and the lowest empty state are means over any states that are degenerate with them. Those within 0.3 eV can differ, since a flatter band nearby can outweigh that state.", "The rest of the states lies in shells that aren't named, such as most elements' outer s, or in no orbital, as between the atoms. Most metals' empty p shells aren't projected on, so their neighbours' counts and shares take in part of that weight.", "The d shell of La is wide enough to take in part of the neighbours' states, so its weight in the filled states can be too high.", "The f shell of La is empty in the free atom, so its count is mixed in from other states, and its weight in the filled states depends much on the projection.", "These states are calculated without spin–orbit coupling, which would split At 6p.", "The remaining notes are on the crystal's structure and ground state.", "Nearly all the compounds of At from which the hull is built are copies of like elements' compounds, so a missing competing phase is likelier than usual.", "Spin–orbit coupling, left out unless a result names it, is strong in At. In our r²SCAN tests it raised four astatides' formation energies by 0.2 eV per At atom, lowered KAtF₄'s by as much, and narrowed the astatides' gaps by up to 0.9 eV.", "The gap in r²SCAN is typically 20 to 30% too narrow, by our tests."], "structure": {"cell": {"a": 5.296, "c": 16.483}, "sites": [["Li", "6c", 0, 0, 0.1959], ["La", "3a", 0, 0, 0], ["At", "3b", 0, 0, 0.5], ["O", "18f", 0.0072, 0.3137, 0.5682]], "relaxed_in": "r²SCAN", "starting_structure": "a guess, made by putting other elements into another crystal's structure, with its cell estimated from like compounds, by learned potentials and a fit to DFT's volumes"}, "values": {"filled_shells": {"La 5d": {"electrons_per_atom": 1.1, "centre_eV": -2.36, "lower_mark_eV": -5.4, "upper_mark_eV": -0.8}, "La 4f": {"electrons_per_atom": 0.2, "centre_eV": -1.19, "lower_mark_eV": -3.8, "upper_mark_eV": -0.2}, "At 6p": {"electrons_per_atom": 1.5, "centre_eV": -4.93, "lower_mark_eV": -5.3, "upper_mark_eV": -4.5}, "O 2p": {"electrons_per_atom": 5.0, "centre_eV": -1.53, "lower_mark_eV": -4.3, "upper_mark_eV": -0.2}}, "shares_within_0.3_eV_of_the_valence_band_top_percent": {"O 2p": 96, "La 5d": 1, "La 4f": 1, "the rest": 2}, "shares_within_0.3_eV_of_the_conduction_band_bottom_percent": {"O 2p": 64, "La 5d": 10, "La 4f": 2, "the rest": 25}, "shares_of_the_highest_filled_state_percent": {"O 2p": 97, "La 4f": 1, "the rest": 2}, "shares_of_the_lowest_empty_state_percent": {"O 2p": 62, "La 5d": 13, "the rest": 24}}, "ground_state": {"method": "r²SCAN", "program": "our DFT code", "energy_above_hull_meV_per_atom": 41, "magnetic_order": "none"}, "run_times": {"this_property": ["Our DFT code, r²SCAN single point with density of states (10 atoms, 6×6×6 k-mesh, 13×13×13 k-mesh for the density of states): 24 s on 16 vCPUs (Intel Xeon)."]}}